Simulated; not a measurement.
{"series": "Paramagnetic pairs with a vacancy of Y in bixbyite Y₂O₃, at the charge 0", "what_changes": "its partner (a small v is a vacancy)", "about": "These values are gathered from the members' own records, and the series may have further members that aren't given here. A pair of members is compared in the methods that have both. The methods disagree on it if two put it in opposite orders, each by more than any stated margin, and it's otherwise too close to tell if one is within that margin. Signs are counted likewise. A percentage is null where the mean size is within the margin. Agreement between methods doesn't show that they're right.", "quantities": [{"quantity": "the principal hyperfine coupling of ¹⁷O, for the shell and along the axis where it's largest in HSE06, in MHz", "methods_and_checks": ["These are calculated by DFT in VASP, in HSE06, a dielectric-dependent PBE0, r²SCAN and PBEsol, all at HSE06's static structure, with no spin–orbit coupling. Even in the hybrids, a small isotropic part can be off by tens of per cent or more for that reason, as each record's tests on radicals show. Each cell has one k-point. For the same spin density a coupling goes as 1/S. Against measured couplings, HSE06's median error in size was 7% for nuclei other than transition-metal guests' own, which passed our check, and 39% for those, which missed it: d³ and d⁵ ions were too small, and the d⁷ and d⁸ ions of Co, Ni and Cu too large."], "members": [{"member": "N_O, S = 1", "note": "on site 2 of Y's 2 kinds (6 O at a mean 2.28 Å in the crystal)", "HSE06": -51.7, "DD-PBE0": -52.4, "PBEsol": -34.3}, {"member": "v_O, S = 1/2", "note": "on site 2 of Y's 2 kinds (6 O at a mean 2.28 Å in the crystal); never the lowest charge", "HSE06": -298.0, "DD-PBE0": -302.0, "r²SCAN": -319.0, "PBEsol": -201.0}]}, {"quantity": "the principal hyperfine coupling of ⁸⁹Y, for the shell and along the axis where it's largest in HSE06, in MHz", "methods_and_checks": ["These are calculated by DFT in VASP, in HSE06, a dielectric-dependent PBE0, r²SCAN and PBEsol, all at HSE06's static structure, with no spin–orbit coupling. Even in the hybrids, a small isotropic part can be off by tens of per cent or more for that reason, as each record's tests on radicals show. Each cell has one k-point. For the same spin density a coupling goes as 1/S. Against measured couplings, HSE06's median error in size was 7% for nuclei other than transition-metal guests' own, which passed our check, and 39% for those, which missed it: d³ and d⁵ ions were too small, and the d⁷ and d⁸ ions of Co, Ni and Cu too large."], "members": [{"member": "N_O, S = 1", "note": "on site 2 of Y's 2 kinds (6 O at a mean 2.28 Å in the crystal)", "HSE06": -7.91, "DD-PBE0": -7.88, "r²SCAN": -8.35, "PBEsol": -8.85}, {"member": "v_O, S = 1/2", "note": "on site 2 of Y's 2 kinds (6 O at a mean 2.28 Å in the crystal); never the lowest charge", "HSE06": 7.96, "DD-PBE0": 8.02, "r²SCAN": 8.42, "PBEsol": 6.43}], "agreement": {"margin": 1.0, "all methods": {"on_each_member's_sign": {"agree": 2, "disagree": 0}, "on_each_pair's_order": {"agree": 1, "disagree": 0}}, "DD-PBE0 against HSE06": {"on_each_member's_sign": {"agree": 2, "disagree": 0}, "on_each_pair's_order": {"agree": 1, "disagree": 0}, "mean_difference": 0.045, "mean_absolute_difference_as_percent_of_the_mean_size": 0.6, "mean_absolute_difference_in_changes_between_members_as_percent_of_their_mean_size": 0.2}, "r²SCAN against HSE06": {"on_each_member's_sign": {"agree": 2, "disagree": 0}, "on_each_pair's_order": {"agree": 1, "disagree": 0}, "mean_difference": 0.01, "mean_absolute_difference_as_percent_of_the_mean_size": 5.7, "mean_absolute_difference_in_changes_between_members_as_percent_of_their_mean_size": 5.7}, "PBEsol against HSE06": {"on_each_member's_sign": {"agree": 2, "disagree": 0}, "on_each_pair's_order": {"agree": 1, "disagree": 0}, "mean_difference": -1.23, "mean_absolute_difference_as_percent_of_the_mean_size": 15.6, "mean_absolute_difference_in_changes_between_members_as_percent_of_their_mean_size": 3.7}}}]}